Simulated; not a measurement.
{"reaction": "ZrF4 + GeH4 → ZrHF3 + GeH3F", "what": "Exchange of ligands in the gas: F on Zr changes places with H on the Ge of GeH4.", "about": "One reaction of two uncharged molecules in the gas. The first is a precursor for atomic layer or chemical vapour deposition, a fragment of one or the product of its earlier exchanges, and the other a co-reactant, etchant, by-product or radical that it may meet. Such reactions run where doses overlap, and are only analogues of those on a surface. The reaction was listed by rule, so the same pair may react faster in another way, and its molecules may never have been made. Each is taken as a monomer, though some, such as BH3 and many of Al's, dimerise. Formulas show which atoms are joined, and no multiple bonds.", "method": {"program": "PySCF 2.15.1, in Gaussian basis sets with density fitting. Elements beyond Kr have scalar-relativistic core potentials, and lighter ones no relativity.", "search": "The learned potential OrbMol-v2 searched each molecule's shapes, conformers and spins. It sought the path from random guesses with the bonds half made, and by drawing the free molecules together, and followed each saddle down on both sides. Isomers of one complex are taken to interconvert freely.", "structures": "The lowest few forms of each molecule and the lowest path's saddles were relaxed in ωB97X-D3(BJ), in def2-TZVP with def2-SVP on C and H. So were that path's intermediates, and the reactants' complex and the deepest one where the potential binds them by over 34 kJ/mol, in one whole spin. That functional also gave the harmonic vibrations (by finite differences), the dipoles, the Mayer bond orders and the Hirshfeld charges, whose free atoms are spherical, spin-restricted Hartree–Fock ones.", "energies": "Single points on those structures in def2-TZVPD, with no counterpoise correction. ωB97M-V is the main method, and each molecule has the spin that is lowest in it. Open shells are unrestricted, and so is a singlet saddle, pair's complex or molecule with a partly filled d shell, where ωB97X-D3(BJ) finds that lower. Those states were tested for stability only in that functional, from which the others start. The d⁰ molecules of Cr, Ru and Os were tested too, unless a doubt says otherwise, but are taken as open shells only where all four functionals prefer that by 8 kJ/mol or more, since exact exchange favours it. Other singlet molecules are restricted and untested. r²SCAN has no exact exchange, and usually puts barriers too low. Spin–orbit coupling is left out, but for the levels of free O, OH and halogen atoms, which are from separate first-order PBE0 runs in our DFT code.", "CCSD(T)": "On restricted Hartree–Fock orbitals with a frozen core, in def2-TZVPP, plus MP2's change on going to def2-QZVPP. It isn't extrapolated to a complete basis. Transition metals' outer s and p shells, and the d shells of Ga to Br and In to I, are correlated in these valence bases with no counterpoise correction, which overbinds their saddles and complexes (by up to 26 kJ/mol, or 39%, in a few tests in MP2).", "thermal_terms": "Ideal gases at 1 bar, of rigid rotors with unscaled harmonic vibrations, each in one conformer. The entropy of modes under about 100 cm⁻¹ is damped by Grimme's formula. All the methods share these terms.", "rates": "Transition-state theory from the free reactants over each saddle, with Eckart's tunnelling. That is in series with their meeting, as hard spheres 5 Å across, and with the products' parting, by detailed balance with such a meeting (or for a single product, with its falling apart at kT/h). They're forward rates, in the limit of high pressure, with any complex in a steady state. An error of 10 kJ/mol changes one eightfold at 300 °C. The shared entropies' error can be tenfold too, and isn't in the spread."}, "known_errors": ["Against measurements on small molecules, ωB97M-V missed three of our five marks. Its reaction enthalpies are off by 7 kJ/mol on average (8%) in 27 cases with no transition metal, which passed, and by 20 (24%) in 14 with one, which missed. Its 16 rates of abstraction are off threefold on average, which passed. Its 12 other rates are off twentyfold, and their changes between like cases by 106%, which missed. The worst are its only two of transition metals: Ti(NMe2)4 with NH3 is ten million times too slow, for no known reason, and Fe(CO)4 with H2, which changes spin, 20,000 times too fast. Its 20 activation energies are off by 7 kJ/mol (42%), which missed. In that order CCSD(T), which lacks that Ti case, is off by 6%, 16%, elevenfold, eightfold and 21%. Four more cases have no calculated rate. Nearly all the rates are of silanes and germanes, and none is of Mo, W, Ru, Rh or Ir, nor of an exchange between centres, a silylation, an addition to an oxo or a transfer of O.", "In 47 random cases with a rate, most of them small, a separate search from other random starts gave one over ten times higher in 1 (2%), by 300,000 times, and over ten times lower in 2.", "DFT refines only the potential's lowest saddle for a stage, unless that fails. "], "molecules": {"ZrF4": {"spin": "singlet", "reacting_bonds": ["Zr–F 1.90 Å, order 0.92"], "charges_e": ["Zr +1.06"], "dipole_D": 0.01, "symmetry_number": 12}, "GeH4": {"spin": "singlet", "reacting_bonds": ["Ge–H 1.53 Å, order 0.96"], "charges_e": ["Ge +0.24"], "dipole_D": 0.0, "symmetry_number": 12}, "ZrHF3": {"spin": "singlet", "reacting_bonds": ["Zr–H 1.85 Å, order 0.97"], "charges_e": ["Zr +0.95"], "dipole_D": 0.03, "symmetry_number": 3}, "GeH3F": {"spin": "singlet", "reacting_bonds": ["Ge–F 1.75 Å, order 0.92"], "charges_e": ["Ge +0.41"], "dipole_D": 2.18, "symmetry_number": 3}}, "reaction_enthalpy_at_298_K_kJ_mol": {"ωB97M-V": 163.7, "PW6B95-D3(BJ)": 165.2, "PBE0-D3(BJ)": 168.0, "r²SCAN-D4": 173.5, "CCSD(T)": 170.7, "range": "9.8 kJ/mol, 6% of their mean size", "signs": "agree"}, "of_which_zero_point_kJ_mol": -0.9, "reaction_entropy_at_298_K_J_mol_K": 25.0, "ωB97M-V_reaction_free_energy_at_1_bar_kJ_mol": {"100 °C": 154.3, "200 °C": 151.8, "300 °C": 149.2, "400 °C": 146.6}, "paths": [{"whole_spin": "singlet", "tries": 64, "path": "The lowest found. A lower one may exist.", "stages": [{"no_barrier": "On the potential the free products can fall together into the reactants' complex with no barrier. ωB97X-D3(BJ) single points at 20 places on that approach, from +0 to -192 kJ/mol over those molecules in their lowest spins, show none over 4 kJ/mol, though one between two of them wouldn't show, and that functional and basis tend to bind more than ωB97M-V does."}], "lowest_complexes_found": [{"what": "the products' complex", "enthalpy_over_the_free_reactants_at_298_K_kJ_mol": {"ωB97M-V": 102.0, "PW6B95-D3(BJ)": 107.5, "PBE0-D3(BJ)": 114.7, "r²SCAN-D4": 113.7, "range": "12.7 kJ/mol, 12% of their mean size", "signs": "agree"}, "entropy_at_298_K_J_mol_K": -110.6, "parting": ["Zr–F 2.30 Å, order 0.22", "Ge–H 4.01 Å, order 0.00"], "forming": ["Zr–H 1.85 Å, order 0.97", "Ge–F 1.81 Å, order 0.69"], "charge_on_the_first_reactants_atoms_e": -0.18}]}], "rates": {"no_saddle": "The methods enter only by the reaction's free energy, so their agreement says nothing of the rate's error.", "°C": [100, 200, 300, 400], "log10_rate_constant_cm3_per_molecule_and_s": {"ωB97M-V": [-31.1, -26.2, -23.0, -20.8], "PW6B95-D3(BJ)": [-31.4, -26.4, -23.2, -20.9], "PBE0-D3(BJ)": [-31.7, -26.7, -23.4, -21.1], "r²SCAN-D4": [-32.5, -27.3, -23.9, -21.5], "CCSD(T)": [-32.1, -27.0, -23.7, -21.3], "range": [1.4, 1.1, 0.9, 0.7]}, "ωB97M-V_log10_chance_per_collision": [-21.6, -16.8, -13.6, -11.4], "ωB97M-V_limited_at_300_°C_by": "the products' parting, so this is only a ceiling, and the need to line up can make the real rate far lower"}, "run_times": ["search over shapes, conformers and spins, with the learned potential OrbMol-v2, 4 runs (5 atoms): 10 to 18 s each on 4 vCPUs (AMD EPYC, Intel Xeon).", "ωB97X-D3(BJ) relaxations and vibrations, and single points in four functionals, in PySCF (5 atoms): 78 s on 8 vCPUs (AMD EPYC).", "ωB97X-D3(BJ) relaxations and vibrations, and single points in four functionals, in PySCF, 3 runs (5 atoms): 24 to 95 s each on 4 vCPUs (AMD EPYC, Intel Xeon).", "search for a reaction's path, with the learned potential OrbMol-v2 (10 atoms): 196 s on 16 vCPUs (AMD EPYC).", "ωB97X-D3(BJ) single points along a path, in PySCF (10 atoms): 196 s on 8 vCPUs (AMD EPYC).", "ωB97X-D3(BJ) relaxation of a complex, its vibrations, and single points in four functionals, in PySCF (10 atoms): 430 s on 8 vCPUs (AMD EPYC).", "CCSD(T) in a triple-zeta basis, and MP2 in that and a quadruple-zeta one, in PySCF, 2 runs (5 atoms): 114 to 151 s each on 8 vCPUs (AMD EPYC).", "CCSD(T) in a triple-zeta basis, and MP2 in that and a quadruple-zeta one, in PySCF, 2 runs (5 atoms): 44 to 47 s each on 4 vCPUs (AMD EPYC, Intel Xeon)."]}